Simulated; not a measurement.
{"reaction": "WCl6 + SiH2I2 → WCl5I + SiH2ClI", "what": "Exchange of ligands in the gas: Cl on W changes places with I on the Si of SiH2I2.", "about": "One reaction of two uncharged molecules in the gas. The first is a precursor for atomic layer or chemical vapour deposition, a fragment of one or the product of its earlier exchanges, and the other a co-reactant, etchant, by-product or radical that it may meet. Such reactions run where doses overlap, and are only analogues of those on a surface. The reaction was listed by rule, so the same pair may react faster in another way, and its molecules may never have been made. Each is taken as a monomer, though some, such as BH3 and many of Al's, dimerise. Formulas show which atoms are joined, and no multiple bonds.", "method": {"program": "PySCF 2.15.1, in Gaussian basis sets with density fitting. Elements beyond Kr have scalar-relativistic core potentials, and lighter ones no relativity.", "search": "The learned potential OrbMol-v2 searched each molecule's shapes, conformers and spins. It sought the path from random guesses with the bonds half made, and by drawing the free molecules together, and followed each saddle down on both sides. Isomers of one complex are taken to interconvert freely.", "structures": "The lowest few forms of each molecule and the lowest path's saddles were relaxed in ωB97X-D3(BJ), in def2-TZVP with def2-SVP on C and H. So were that path's intermediates, and the reactants' complex and the deepest one where the potential binds them by over 34 kJ/mol, in one whole spin. That functional also gave the harmonic vibrations (by finite differences), the dipoles, the Mayer bond orders and the Hirshfeld charges, whose free atoms are spherical, spin-restricted Hartree–Fock ones.", "energies": "Single points on those structures in def2-TZVPD, with no counterpoise correction. ωB97M-V is the main method, and each molecule has the spin that is lowest in it. Open shells are unrestricted, and so is a singlet saddle, pair's complex or molecule with a partly filled d shell, where ωB97X-D3(BJ) finds that lower. Those states were tested for stability only in that functional, from which the others start. The d⁰ molecules of Cr, Ru and Os were tested too, unless a doubt says otherwise, but are taken as open shells only where all four functionals prefer that by 8 kJ/mol or more, since exact exchange favours it. Other singlet molecules are restricted and untested. r²SCAN has no exact exchange, and usually puts barriers too low. Spin–orbit coupling is left out, but for the levels of free O, OH and halogen atoms, which are from separate first-order PBE0 runs in our DFT code.", "CCSD(T)": "On restricted Hartree–Fock orbitals with a frozen core, in def2-TZVPP, plus MP2's change on going to def2-QZVPP. It isn't extrapolated to a complete basis. Transition metals' outer s and p shells, and the d shells of Ga to Br and In to I, are correlated in these valence bases with no counterpoise correction, which overbinds their saddles and complexes (by up to 26 kJ/mol, or 39%, in a few tests in MP2).", "thermal_terms": "Ideal gases at 1 bar, of rigid rotors with unscaled harmonic vibrations, each in one conformer. The entropy of modes under about 100 cm⁻¹ is damped by Grimme's formula. All the methods share these terms.", "rates": "Transition-state theory from the free reactants over each saddle, with Eckart's tunnelling. That is in series with their meeting, as hard spheres 5 Å across, and with the products' parting, by detailed balance with such a meeting (or for a single product, with its falling apart at kT/h). They're forward rates, in the limit of high pressure, with any complex in a steady state. An error of 10 kJ/mol changes one eightfold at 300 °C. The shared entropies' error can be tenfold too, and isn't in the spread."}, "known_errors": ["Against measurements on small molecules, ωB97M-V missed three of our five marks. Its reaction enthalpies are off by 7 kJ/mol on average (8%) in 27 cases with no transition metal, which passed, and by 20 (24%) in 14 with one, which missed. Its 16 rates of abstraction are off threefold on average, which passed. Its 12 other rates are off twentyfold, and their changes between like cases by 106%, which missed. The worst are its only two of transition metals: Ti(NMe2)4 with NH3 is ten million times too slow, for no known reason, and Fe(CO)4 with H2, which changes spin, 20,000 times too fast. Its 20 activation energies are off by 7 kJ/mol (42%), which missed. In that order CCSD(T), which lacks that Ti case, is off by 6%, 16%, elevenfold, eightfold and 21%. Four more cases have no calculated rate. Nearly all the rates are of silanes and germanes, and none is of Mo, W, Ru, Rh or Ir, nor of an exchange between centres, a silylation, an addition to an oxo or a transfer of O.", "In 47 random cases with a rate, most of them small, a separate search from other random starts gave one over ten times higher in 1 (2%), by 300,000 times, and over ten times lower in 2.", "DFT refines only the potential's lowest saddle for a stage, unless that fails. "], "molecules": {"WCl6": {"spin": "singlet", "reacting_bonds": ["W–Cl 2.27 Å, order 1.17"], "charges_e": ["W +0.57"], "dipole_D": 0.01, "symmetry_number": 24}, "SiH2I2": {"spin": "singlet", "reacting_bonds": ["Si–I 2.41 Å, order 1.18"], "charges_e": ["Si +0.24"], "dipole_D": 0.84, "symmetry_number": 2}, "WCl5I": {"spin": "singlet", "reacting_bonds": ["W–I 2.61 Å, order 1.24"], "charges_e": ["W +0.53"], "dipole_D": 0.83, "symmetry_number": 4}, "SiH2ClI": {"spin": "singlet", "reacting_bonds": ["Si–Cl 2.04 Å, order 1.18"], "charges_e": ["Si +0.30"], "dipole_D": 1.06, "symmetry_number": 1}}, "reaction_enthalpy_at_298_K_kJ_mol": {"ωB97M-V": 0.2, "PW6B95-D3(BJ)": -7.2, "PBE0-D3(BJ)": -3.6, "r²SCAN-D4": -1.7, "CCSD(T)": -9.6, "range": "9.8 kJ/mol, of values near zero", "signs": "too near zero to tell"}, "of_which_zero_point_kJ_mol": 0.0, "reaction_entropy_at_298_K_J_mol_K": 21.2, "ωB97M-V_reaction_free_energy_at_1_bar_kJ_mol": {"100 °C": -7.5, "200 °C": -9.4, "300 °C": -11.3, "400 °C": -13.1}, "paths": [{"whole_spin": "singlet", "tries": 192, "path": "The lowest found. A lower one may exist.", "stages": [{"saddle_between": "the reactants' complex and the products' complex, by descents in DFT", "imaginary_mode_cm-1": "74i", "enthalpy_over_the_free_reactants_at_298_K_kJ_mol": {"ωB97M-V": 134.5, "PW6B95-D3(BJ)": 123.9, "PBE0-D3(BJ)": 132.0, "r²SCAN-D4": 153.9, "range": "30.0 kJ/mol, 22% of their mean size", "signs": "agree"}, "of_which_zero_point_kJ_mol": 4.3, "entropy_at_298_K_J_mol_K": -177.8, "parting": ["W–Cl 2.66 Å, order 0.50", "Si–I 2.71 Å, order 0.61"], "forming": ["W–I 2.82 Å, order 0.78", "Si–Cl 2.22 Å, order 0.78"], "charge_on_the_first_reactants_atoms_e": -0.04, "structure_Å": "W 0.00 0.00 0.00; Cl -1.35 -0.34 1.86; Cl -1.12 -1.92 -0.56; Cl 1.74 -1.21 0.77; Cl 0.81 1.58 1.98; Cl 0.30 -0.21 -2.33; Cl -1.29 1.80 -0.45; I 2.10 1.70 -0.81; Si 2.90 2.29 1.71; H 2.78 2.86 3.07; H 3.72 1.08 1.76; I 4.11 4.18 0.71"}]}], "rates": {"°C": [100, 200, 300, 400], "log10_rate_constant_cm3_per_molecule_and_s": {"ωB97M-V": [-34.6, -30.5, -27.8, -25.8], "PW6B95-D3(BJ)": [-33.1, -29.3, -26.8, -25.0], "PBE0-D3(BJ)": [-34.2, -30.2, -27.5, -25.6], "r²SCAN-D4": [-37.3, -32.6, -29.5, -27.3], "range": [4.2, 3.3, 2.7, 2.3]}, "ωB97M-V_log10_chance_per_collision": [-24.8, -20.8, -18.1, -16.2], "ωB97M-V_limited_at_300_°C_by": "a saddle", "ωB97M-V_tunnelling_factor_at_the_highest_saddle": [1.0, 1.0, 1.0, 1.0]}, "run_times": ["search over shapes, conformers and spins, with the learned potential OrbMol-v2, 4 runs (5 to 7 atoms): 13 to 29 s each on 4 vCPUs (AMD EPYC).", "ωB97X-D3(BJ) relaxations and vibrations, and single points in four functionals, in PySCF, 2 runs (7 atoms): 543 to 833 s each on 8 vCPUs (AMD EPYC).", "ωB97X-D3(BJ) relaxations and vibrations, and single points in four functionals, in PySCF, 2 runs (5 atoms): 95 to 118 s each on 4 vCPUs (AMD EPYC).", "search for a reaction's path, with the learned potential OrbMol-v2, 2 runs (12 atoms): 235 to 616 s each on 16 vCPUs (AMD EPYC).", "ωB97X-D3(BJ) saddle search and vibrations, and single points in four functionals, in PySCF (12 atoms): 6,218 s on 16 vCPUs (Intel Xeon).", "CCSD(T) in a triple-zeta basis, and MP2 in that and a quadruple-zeta one, in PySCF, 2 runs (7 atoms): 1,409 to 1,834 s each on 16 vCPUs (AMD EPYC, Intel Xeon).", "CCSD(T) in a triple-zeta basis, and MP2 in that and a quadruple-zeta one, in PySCF (5 atoms): 122 s on 8 vCPUs (AMD EPYC).", "CCSD(T) in a triple-zeta basis, and MP2 in that and a quadruple-zeta one, in PySCF (5 atoms): 82 s on 4 vCPUs (AMD EPYC)."]}